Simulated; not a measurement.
{"formula": "Li4CuAt5", "space_group": "R3m", "property": "relaxed structure and formation energy", "method": {"name": "r²SCAN+rVV10", "program": "our DFT code", "known_error": "On compounds with a large volume per atom in our tests, it missed measured formation enthalpies by 0.06 eV per atom and volumes by 1.7% on average."}, "notes": ["A learned potential took the relaxation's first steps, and DFT finished it. No distortion of lower symmetry was looked for, except any that an order of spins or orbitals brings, so the crystal may be unstable against one.", "The values with spin–orbit coupling rest on a further run, with no atom moved. All the others leave it out. In our tests on six compounds, our DFT code and VASP differed by 0.01 eV per atom on average in the coupling's effect on the formation energy.", "The hull is built from a list of measured and predicted phases of these elements, in the same method. Most of those were relaxed by a learned potential and then loosely by DFT, which in a few left the potential's cell as it was.", "A label such as Li1 counts that element's sites, in the structure's order.", "The formation energy is relative to bcc Li, fcc Cu and solid At₂ (a calculated form, as the solid has never been made).", "Our list of phases has no other structure of this formula, so none was compared.", "Nearly all the compounds of At from which the hull is built are copies of like elements' compounds, so a missing competing phase is likelier than usual.", "Spin–orbit coupling, left out unless a result names it, is strong in At. In our r²SCAN tests it raised four astatides' formation energies by 0.2 eV per At atom, lowered KAtF₄'s by as much, and narrowed the astatides' gaps by up to 0.9 eV.", "Astatine has no stable isotope, so this crystal is radioactive.", "The gap in r²SCAN+rVV10 is typically 20 to 30% too narrow, by our tests.", "With spin–orbit coupling a gap in r²SCAN+rVV10 is usually too narrow, so it needn't be nearer the real one than the gap without."], "structure": {"cell": {"a": 4.553, "c": 56.582}, "sites": [["Li", "3a", 0, 0, 0], ["Li", "3a", 0, 0, 0.1974], ["Li", "3a", 0, 0, 0.4015], ["Li", "3a", 0, 0, 0.5985], ["Cu", "3a", 0, 0, 0.8003], ["At", "3a", 0, 0, 0.1472], ["At", "3a", 0, 0, 0.3514], ["At", "3a", 0, 0, 0.5484], ["At", "3a", 0, 0, 0.7523], ["At", "3a", 0, 0, 0.9499]], "relaxed_in": "r²SCAN+rVV10", "before_relaxation": {"source": "a guess, made by putting other elements into another crystal's structure, with its cell estimated from like compounds, by learned potentials and a fit to DFT's volumes", "space_group": "R3m", "cell": {"a": 4.587, "c": 57.124}, "sites": [["Li", "3a", 0, 0, 0], ["Li", "3a", 0, 0, 0.1972], ["Li", "3a", 0, 0, 0.4015], ["Li", "3a", 0, 0, 0.5988], ["Cu", "3a", 0, 0, 0.8009], ["At", "3a", 0, 0, 0.1462], ["At", "3a", 0, 0, 0.3515], ["At", "3a", 0, 0, 0.5486], ["At", "3a", 0, 0, 0.7532], ["At", "3a", 0, 0, 0.9501]]}}, "values": {"formation_energy_eV_per_atom": -0.89, "energy_above_hull_meV_per_atom": 31, "band_gap_eV": 1.49, "gap_is_direct": true, "least_direct_gap_eV": 1.49, "density_g_per_cm3": 5.6, "volume_Å3_per_atom": 33.86, "magnetic_order": "none", "formation_energy_with_spin_orbit_eV_per_atom": -0.771, "band_gap_with_spin_orbit_eV": 1.08, "least_direct_gap_with_spin_orbit_eV": 1.08, "dimensions_of_bonding": 3, "is_polar": true, "nearest_neighbours_Å": {"Cu–At": 2.71, "Li–At": 2.81}, "neighbours": {"Li1, Li2, Li3 and Li4": "4 At at 2.81 to 2.84 Å [LiAt₄ tetrahedron]", "Cu": "4 At (1 at 2.71 and 3 at 2.74 Å) [CuAt₄ tetrahedron, angles 106 to 112°]", "At1": "3 Cu at 2.74 Å and 1 Li at 2.84 Å", "At2, At3 and At5": "4 Li at 2.81 to 2.84 Å", "At4": "1 Cu at 2.71 Å and 3 Li at 2.81 Å"}, "lowest_mixture_of_other_formulas": [{"formula": "LiAt", "space_group": "P6_3/mmc", "share_of_atoms": 0.8, "formation_energy_eV_per_atom": -1.147, "structure_is_by_analogy": true}, {"formula": "Cu3At4", "space_group": "P-43m", "share_of_atoms": 0.175, "formation_energy_eV_per_atom": -0.02, "structure_is_by_analogy": true}, {"formula": "Cu", "share_of_atoms": 0.025}], "energy_above_that_mixture_meV_per_atom": 31}, "notes_on_the_results": {"notes": ["The relaxed crystal is itself among the listed phases, one built by analogy with a form of Li₄CuI₅.", "No moments survive from a start with parallel spins.", "The band gap is direct, at Γ."]}, "run_times": {"relaxation_and_ground_state": ["The learned potential PET-MAD, first guess at the structure, which DFT may not use (10 atoms): 11 s on 4 vCPUs (AMD EPYC).", "Our DFT code, r²SCAN+rVV10 single point, 3 runs (10 atoms): from 44 s (25 k-points) to 1.8 min (25 k-points, spin-polarised) on 4 vCPUs (Intel Xeon), summing to 3.8 min.", "Our DFT code, r²SCAN+rVV10 relaxation (10 atoms, 25 k-points, 19 steps): 13 min on 4 vCPUs (Intel Xeon).", "Our DFT code, r²SCAN+rVV10 single point with band energies, 2 runs (10 atoms, 25 k-points): 71 s (bands at 8 k-points) and 97 s (bands at 35 k-points) on 4 vCPUs (Intel Xeon).", "Our DFT code, r²SCAN+rVV10+SOC single point with band energies, 2 runs (10 atoms, 25 k-points): 57 s (bands at 7 k-points) and 2.4 min (with a search for the band edges over many further k-points) on 16 vCPUs (Intel Xeon).", "Together these used 2.2 vCPU-hours."]}}